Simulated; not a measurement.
{"series": "The 180° wall on (21-30), an IDB* with a kink every 2½ cells, whose step moves those kinks, in AlN with about 50% of its Al replaced, in arrangement 2", "what_changes": "the guests", "about": "These values are gathered from the members' own records, and the series may have further members that aren't given here. A pair of members is compared in the methods that have both. The methods disagree on it if two put it in opposite orders, each by more than any stated margin, and it's otherwise too close to tell if one is within that margin. Signs are counted likewise. A percentage is null where the mean size is within the margin. Agreement between methods doesn't show that they're right.", "quantities": [{"quantity": "the wall's energy, in mJ/m²", "methods_and_checks": ["Plane-wave PAW DFT at 0 K in the DFT code. The structures are r²SCAN+rVV10's, and the other methods are single points on those, scaled to their own lattices. No directly measured wall energy was found to check these against."], "members": [{"member": "Ga", "r²SCAN+rVV10": 347.0, "r²SCAN": 330.0, "PBEsol": 332.0, "LDA": 353.0, "HSE06": 327.0}, {"member": "Sc", "r²SCAN+rVV10": 125.0, "r²SCAN": 120.0, "PBEsol": 122.0, "LDA": 129.0, "HSE06": 115.0}], "agreement": {"margin": 10.0, "all methods": {"on_each_member's_sign": {"agree": 2, "disagree": 0}, "on_each_pair's_order": {"agree": 1, "disagree": 0}}, "r²SCAN against r²SCAN+rVV10": {"on_each_member's_sign": {"agree": 2, "disagree": 0}, "on_each_pair's_order": {"agree": 1, "disagree": 0}, "mean_difference": -11.0, "mean_absolute_difference_as_percent_of_the_mean_size": 4.7, "mean_absolute_difference_in_changes_between_members_as_percent_of_their_mean_size": 5.4}, "PBEsol against r²SCAN+rVV10": {"on_each_member's_sign": {"agree": 2, "disagree": 0}, "on_each_pair's_order": {"agree": 1, "disagree": 0}, "mean_difference": -9.0, "mean_absolute_difference_as_percent_of_the_mean_size": 3.8, "mean_absolute_difference_in_changes_between_members_as_percent_of_their_mean_size": 5.4}, "LDA against r²SCAN+rVV10": {"on_each_member's_sign": {"agree": 2, "disagree": 0}, "on_each_pair's_order": {"agree": 1, "disagree": 0}, "mean_difference": 5.0, "mean_absolute_difference_as_percent_of_the_mean_size": 2.1, "mean_absolute_difference_in_changes_between_members_as_percent_of_their_mean_size": 0.9}, "HSE06 against r²SCAN+rVV10": {"on_each_member's_sign": {"agree": 2, "disagree": 0}, "on_each_pair's_order": {"agree": 1, "disagree": 0}, "mean_difference": -15.0, "mean_absolute_difference_as_percent_of_the_mean_size": 6.4, "mean_absolute_difference_in_changes_between_members_as_percent_of_their_mean_size": 4.5}}}]}